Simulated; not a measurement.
{"title": "Diffusion of Ag through RhSi, as an interstitial", "series": ["Ag in silicides, between the sites", "Guests in RhSi, between the sites"], "method": "Plane-wave PAW DFT in our DFT code, in a neutral periodic cell of the ideal crystal, of fixed size, at 0 K, with no zero-point energy or spin–orbit coupling. The learned potential PET-OMat-S 1.0 proposed starting structures, and gives none of the values. r²SCAN relaxed them with quicker settings: a 2×2×2 k-mesh, a smearing of 0.2 eV, coarser grids, larger cores for a host's late metals, and plane waves that fade out around 390 eV. r²SCAN's energies are single points at those structures, on a 6×6×5 mesh (interpolated from a coarser one) with that cutoff at 450 eV and a search for lower electronic and magnetic states, and are extrapolated from a smearing of 0.1 eV to none. PBEsol, RPBE and optB86b-vdW gave single points on the coarse mesh, with spin only where r²SCAN has moments and with those structures stretched to each one's own lattice, and take r²SCAN's correction for the mesh.", "search": "The potential found 21 forms and tried 72 paths between them. r²SCAN then made 24 relaxations, screened the saddles that could matter by single points, and made 13 climbing-image elastic bands, from bent starts. No saddle's vibrations were calculated. The search lets the guest push out a host atom that stays near, but adds no other defect to the ideal crystal. This is diffusion through the perfect lattice, while in a real film grain boundaries are often much faster.", "definitions": "The migration barrier is the highest saddle of the lowest path found on which the guest can travel without end, over the defect's lowest form. The highest saddle over the guest's own element is the solution energy plus the barrier. The guest comes from face-centred cubic Ag. A relaxation volume is by how much the defect would swell the crystal at a fixed shape (which the bulk modulus also assumes), and directions are on the conventional cell's three axes.", "known_errors": "Interstitials' barriers in compounds haven't been checked against measurements. In tests, a final mesh 1.6 times as dense moved 9 barriers by 0.01 eV on average (0.4% of their size, and 0.03 eV at most), and 21 vacancies' formation energies by 0.03 eV on average (1.4% of their size, and 0.13 eV at most). Cells of twice the size moved 14 barriers by 0.09 eV on average (3.0% of their size, and 0.39 eV at most), and 12 vacancies' formation energies by 0.07 eV on average (2.3% of their size, and 0.29 eV at most). VASP in our DFT code's place moved 7 barriers by 0.01 eV on average (0.3% of their size, and 0.02 eV at most), and 4 vacancies' formation energies by 0.01 eV on average (0.3% of their size, and 0.02 eV at most). The search can miss a lower path or form. Of 53 routes that a test searched again, twice as hard and with other potentials, 4 ended with a saddle or a resting form over 0.1 eV lower, and 2 with one that much higher, by up to 23% of the barrier. ", "host": {"name": "RhSi", "structure": "MnP type", "space_group": "Pnma (62)", "r²SCAN lattice constants, Å": [5.545, 3.092, 6.376], "r²SCAN bulk modulus, GPa": 218, "supercell": "96 sites, at least 11.26 Å from their images", "formation energy, eV per atom": {"r²SCAN": -0.85, "PBEsol": -0.88, "RPBE": -0.79, "optB86b-vdW": -0.78}, "r²SCAN mean Bader charges, e": {"Rh": -0.81, "Si": 0.81}, "r²SCAN chemical potentials, in eV from the pure elements'": {"Rh-rich": {"Rh": 0.0, "Si": -1.69}, "Si-rich": {"Rh": -1.69, "Si": 0.0}}}, "values": {"migration barrier, eV": {"r²SCAN": 0.89, "PBEsol": 0.74, "RPBE": 0.9, "optB86b-vdW": 0.82}, "solution energy, eV": {"r²SCAN": 4.08, "PBEsol": 4.09, "RPBE": 3.8, "optB86b-vdW": 3.82}, "highest saddle over the guest's own element, eV": {"r²SCAN": 4.98, "PBEsol": 4.83, "RPBE": 4.7, "optB86b-vdW": 4.64}, "directions": "That barrier is for travel along [0 1 0] or any equivalent.", "migration barrier within the (1 0 0) plane or any equivalent, eV": {"r²SCAN": 1.48, "PBEsol": 1.38, "RPBE": 1.44, "optB86b-vdW": 1.45}, "migration barrier in all three dimensions, eV": {"r²SCAN": 1.64, "PBEsol": 1.62, "RPBE": 1.55, "optB86b-vdW": 1.65}, "with the guest never resting on a host atom's site": {"lowest such form over the lowest of all, eV": {"r²SCAN": 0.89, "PBEsol": 0.74, "RPBE": 0.9, "optB86b-vdW": 0.82}, "migration barrier from that form, eV": {"r²SCAN": 2.01, "PBEsol": 2.07, "RPBE": 1.78, "optB86b-vdW": 1.85}}, "agreement": "r²SCAN, PBEsol, RPBE and optB86b-vdW put the migration barrier from 0.74 to 0.90 eV, a spread of 18% of r²SCAN's value."}, "rates": {"about": "Each is log₁₀ of a rate in s⁻¹, as ν exp(−E/kT) with that functional's energy. ν is 1.6 THz, the frequency in a sine-shaped well of the limiting hop's r²SCAN height, length and mass. That leaves out the entropy and the number of equivalent hops, which can add two or more decades, and an error of 0.1 eV is 0.75 decades at 400 °C.", "one interstitial's passages over the highest saddle": {"100 °C": {"r²SCAN": 0.2, "PBEsol": 2.2, "RPBE": 0.1, "optB86b-vdW": 1.1}, "400 °C": {"r²SCAN": 5.5, "PBEsol": 6.7, "RPBE": 5.5, "optB86b-vdW": 6.1}, "800 °C": {"r²SCAN": 8.0, "PBEsol": 8.7, "RPBE": 8.0, "optB86b-vdW": 8.4}}}, "the lowest form, in r²SCAN": {"form": "The guest is on a site of Rh, 0.1 Å from its centre. An atom of Rh (2.7 Å from the guest) lies off the sites, 2.19 Å from an atom of Si.", "guest's nearest atoms' distances, Å": {"Si": [2.48, 2.54, 2.54, 2.81, 2.81, 2.84], "Rh": [2.72, 2.85, 2.9, 2.9, 2.91]}, "guest's Bader charge, e": -0.05, "guest's Bader volume, Å³": 15.5, "guest's moment, μB": 0.0, "relaxation volume, Å³": 24.2, "atoms around the guest (x y z from it, Å)": "Si 1.86 0.00 1.64; Si -1.79 -1.61 0.83; Si -1.79 1.61 0.83; Rh 1.03 0.00 -2.52; Si 1.06 -2.01 -1.65; Si 1.06 2.01 -1.65; Si -1.21 0.00 -2.56; Rh -2.76 0.00 -0.71; Rh 0.02 1.55 2.45; Rh 0.02 -1.55 2.45; Rh 2.84 0.00 -0.63; Rh -0.03 -3.25 -0.07; Rh -0.03 3.25 -0.07"}, "the highest saddle, in r²SCAN": {"on a hop in which": "the guest moves 3.09 Å, an atom of Si moves 2.1 Å and an atom of Si moves 2.09 Å", "guest's nearest atoms' distances, Å": {"Si": [2.24, 2.24, 2.34, 2.38], "Rh": [2.56, 2.56, 2.6, 2.6, 2.66, 2.75]}, "guest's Bader charge, e": -0.81, "guest's Bader volume, Å³": 14.1, "guest's moment, μB": 0.0, "relaxation volume, Å³": 22.7, "atoms around the guest (x y z from it, Å)": "Si 0.00 -1.89 -1.21; Si 0.00 1.89 -1.21; Si -2.34 0.00 -0.11; Si 0.74 0.00 2.26; Rh -1.12 -1.85 1.35; Rh -1.12 1.86 1.35; Rh 1.77 -1.78 0.66; Rh 1.77 1.79 0.66; Rh 1.76 0.00 -1.99; Rh -1.05 0.00 -2.54; Si 3.43 0.00 -0.24"}, "path": {"about": "Energies here are r²SCAN's with the quicker settings, over form A, which is the lowest with the final ones. These hops can be repeated without end, and each round advances the guest by 3.09 Å along [0 1 0] on average.", "forms": {"A": {"energy, eV": 0.0, "form": "The guest is on a site of Rh, 0.1 Å from its centre. An atom of Rh (2.7 Å from the guest) lies off the sites, 2.19 Å from an atom of Si."}, "B": {"energy, eV": 0.19, "form": "The guest is on a site of Si, 0.22 Å from its centre. An atom of Si lies off the sites, 2.28 Å from the guest."}}, "hops": [{"from": "B", "to": "B", "in which": "the guest moves 3.09 Å, an atom of Si moves 2.1 Å and an atom of Si moves 2.09 Å", "top, eV": 0.9}]}, "run_times": ["r²SCAN relaxation of the perfect supercell, in our DFT code (96 atoms): 36 s on 16 vCPUs (AMD EPYC).", "r²SCAN single points at the full cutoff, on the fine mesh with a search for lower electronic states, and on the coarse mesh, in our DFT code, 7 runs (96 to 97 atoms): 27 to 65 s each on one H100.", "single points in PBEsol, RPBE, optB86b-vdW, in our DFT code, 2 runs (96 to 97 atoms): 8 to 30 s each on one H100.", "relaxations of a reference crystal or molecule in each functional, in our DFT code, 8 runs (1 to 8 atoms): 6 to 69 s each on 8 vCPUs (AMD EPYC, Intel Xeon).", "a search for forms and paths with the learned potential PET-OMat-S 1.0, which only proposes structures (97 atoms): 924 s on 8 vCPUs (AMD EPYC).", "a stretch of the search for the lowest path, which is many r²SCAN relaxations and elastic bands, in our DFT code (97 atoms): 306 s on one H100."]}